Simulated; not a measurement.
{"material": "I-42m Cu₂CdGeSe₄(103) on I-42d CuGaSe₂(103)", "family": "junctions of semiconductors and insulators", "design": {"substrate": "CuGaSe2", "film": "Cu2CdGeSe4", "fit": 1}, "method": "One abrupt interface between two stoichiometric slabs in vacuum, at 0 K, with the film strained to the substrate. Indices are on the axes of each space group's standard setting. Each crystal was relaxed beforehand in r²SCAN+rVV10 in VASP. The learned potential PET-MAD ranked its faces and endings, and with D3 chose the arrangement, and but for magnetic metals and some other magnets set the film's thinning and inner displacements and each slab's far face, which DFT holds as they are. r²SCAN+rVV10 in our DFT code (PAW, 480 eV, dipole correction) relaxed up to 6 Å on each side of the interface, and the same atoms of each slab alone, for up to three pairs of endings. The values are those of the pair with the highest work of separation less the cost of its two cuts, which is the potential's less what the bare slabs gain in DFT. Band edges are those of the unstrained bulk crystals in HSE06, plus any spin–orbit shift from r²SCAN in VASP, lined up by the atoms' potentials in each slab's middle, and followed to the interface along any field there.", "check_against_measurements": {"summary": "The valence offsets were compared with published measurements on 103 pairs, whatever face was measured, and the conduction offsets on 40, many of them derived from measured gaps. They were 0.91 and 0.93 eV off (root mean square). Half of the valence offsets were within 0.38 eV, but 19 missed by over 1 eV, and the worst by 3.9 eV. Sorted afterwards, those with a face that is said to be made neutral by a partly filled plane, or with a warning of a field, did no better than predicting no change, and those with a gap of over 6 eV were about 1.2 eV off. The work and the dipole are unchecked. About a fifth of the library was added after this comparison: most of its magnets, ordered alloys and semimetals, every crystal of over 24 atoms, and those with Pr, Nd or a noble gas.", "properties": {"valence offset": {"bar": "missed, with a mean error in a change of 0.92 eV, against a bar of 0.35 and 1.76 for predicting no change", "least_change_taken_as_resolved": "0.95 eV"}, "conduction offset": {"bar": "missed, with a mean error in a change of 0.70 eV, against a bar of 0.35 and 1.42 for predicting no change", "least_change_taken_as_resolved": "0.95 eV"}}}, "known_limit": "Our DFT code often warns that a k-mesh, which is shifted off Γ, lacks the crystal's symmetry. For 107 bulk crystals with that warning, the HSE06 gaps were within 0.1 eV of VASP's. Its effect on the slabs is untested.", "warnings": ["Nothing tests how far the two crystals would react in time, or whether this interface could be grown. Other faces, endings or oxygen contents can give very different values."], "substrate": {"formula": "CuGaSe2", "space_group": "I-42d", "lattice_lengths_A": [5.594, 5.594, 11.04], "face": "(103)", "cells_in_the_ending": 1, "outer_planes_before_relaxing": "Se, Ga at 0.4 Å, Se at 0.8 Å, Ga at 1.1 Å", "on_the_relaxed_bare_face": "each element's outermost atom lies at a depth of 0.0 Å for Se, 1.1 Å for Ga and 2.0 Å for Cu", "hse06_gap_eV": 1.36, "r2scan_rvv10_gap_without_spin_orbit_coupling_eV": 0.59, "spin_orbit_coupling_included": true, "bare_ionisation_energy_eV": 6.03, "bare_electron_affinity_eV": 4.67}, "film": {"formula": "Cu2CdGeSe4", "space_group": "I-42m", "lattice_lengths_A": [5.754, 5.754, 11.037], "face": "(103)", "cells_in_the_ending": 1, "outer_planes_before_relaxing": "Cu, Se at 0.3 Å, Cd at 0.8 Å, Se at 1.2 Å", "on_the_relaxed_bare_face": "each element's outermost atom lies at a depth of 0.0 Å for Se, 0.6 Å for Cu, 1.0 Å for Cd and 2.0 Å for Ge", "note": "The lattice lengths are the unstrained crystal's, and the bare levels the strained film's.", "hse06_gap_eV": 0.83, "r2scan_rvv10_gap_without_spin_orbit_coupling_eV": 0.17, "spin_orbit_coupling_included": true, "bare_ionisation_energy_eV": 5.41, "bare_electron_affinity_eV": 4.59}, "fit": "1 cell of Cu₂CdGeSe₄(103) on 1 of CuGaSe₂(103), with [010] along [010], in 56.2 Å² and 128 atoms; the film is strained by −1.9% and −2.8% in the plane and +2.5% along its normal", "values": {"valence_offset_eV": 0.05, "conduction_offset_eV": -0.49, "work_of_separation_J_per_m2": 1.28, "shortest_distance_across_A": 2.36, "interface_dipole_eV": -0.57, "alignment": "between types I and II, as the two valence edges are nearly level"}, "standard_errors": {}, "definitions": {"valence_offset_eV": "The film's valence edge less the substrate's.", "conduction_offset_eV": "The film's conduction edge less the substrate's.", "work_of_separation_J_per_m2": "The energy to part the interface into two relaxed slabs, with the film still strained.", "shortest_distance_across_A": "The shortest distance between an atom of the substrate and one of the film.", "interface_dipole_eV": "How far joining raises the film's levels against the substrate's, from where a common vacuum level puts them."}, "search": ["the learned potential PET-MAD, with D3's dispersion, relaxed 128 placings of 4 pairs of endings, and has a work of separation of 1.28 J/m² for this one", "CuGaSe₂ ends, before relaxing and in one cell of its face, in Se, Ga at 0.4 Å, Se at 0.8 Å, Ga at 1.1 Å", "Cu₂CdGeSe₄ ends, before relaxing and in one cell of its face, in Cu, Se at 0.3 Å, Cd at 0.8 Å, Se at 1.2 Å"], "other_endings": ["in the same DFT with CuGaSe₂ ending in Cu, Se at 0.4 Å, Cu at 0.8 Å, Se at 1.2 Å and Cu₂CdGeSe₄ ending in Se, Ge at 0.5 Å, CuSe at 1.2 Å, Se at 1.7 Å, which ranks 0.07 J/m² behind: valence offset +0.07 eV, conduction offset −0.47 eV, dipole −0.13 eV and work of separation 1.21 J/m², with a bare ionisation energy of 5.72 eV for CuGaSe₂, a bare ionisation energy of 5.53 eV for Cu₂CdGeSe₄ and Cu–Se nearest across (its joined cell's furthest atom, of Se, moved 0.19 Å)", "in the same DFT with Cu₂CdGeSe₄ ending in Se, Ge at 0.5 Å, CuSe at 1.2 Å, Se at 1.7 Å, which ranks 0.27 J/m² behind: valence offset +0.03 eV, conduction offset −0.50 eV, dipole −0.47 eV and work of separation 1.01 J/m², with a bare ionisation energy of 5.53 eV for Cu₂CdGeSe₄ and Cu–Se nearest across (its joined cell's furthest atom, of Se, moved 0.28 Å)"], "bonding": "shortest distance across 2.36 Å (Cu–Se, the film's atom first); contacts within 1.17 times their covalent radii and 0.7 Å of both atoms' shortest: Cu–Se 5.3 per nm² at 2.36–2.39 Å, Se–Ga 3.6 per nm² at 2.39–2.47 Å, Cd–Se 1.8 per nm² at 2.63 Å", "structure": {"cell_A": [[5.594, 0.0, 0.0], [-2.797, 10.044, 0.0], [0.0, 0.0, 64.0]], "symbols": "Cu Se Cu Se Ga Se Ga Se Cu Se Cu Se Ga Se Ga Se Cu Se Cu Se Ga Se Ga Se Cu Se Cu Se Ga Se Ga Se Cu Se Cu Se Ga Se Ga Se Cu Se Cu Se Ga Se Ga Se Cu Se Cu Se Ga Se Ga Se Cu Se Cu Se Ga Se Ga Se Se Ge Se Cu Se Cd Se Cu Se Ge Se Cu Se Cd Se Cu Se Ge Se Cu Se Cd Se Cu Se Ge Se Cu Se Cd Se Cu Se Ge Se Cu Se Cd Se Cu Se Ge Se Cu Se Cd Se Cu Se Ge Se Cu Se Cd Se Cu Se Ge Se Cu Se Cd Se Cu", "substrate_atoms": 64, "positions_from_the_learned_potential_A": [[2.65, 0.66, 7.89], [-1.74, 9.32, 7.18], [-0.47, 7.65, 8.29], [-1.51, 5.57, 7.82], [-0.43, 3.94, 8.99], [4.25, 1.71, 9.09], [2.87, 9.73, 9.29], [1.41, 7.81, 9.72], [3.03, 5.92, 9.94], [1.43, 4.07, 10.5], [2.71, 2.08, 10.93], [1.38, 0.13, 11.31], [0.03, 8.26, 11.65], [-1.43, 6.34, 12.03], [-0.0, 4.43, 12.44], [4.2, 2.48, 12.81], [-0.0, 0.57, 13.21], [1.42, 8.69, 13.59], [2.8, 6.76, 13.98], [1.4, 4.86, 14.37], [2.8, 2.91, 14.74], [1.38, 0.98, 15.13], [-0.0, 9.1, 15.51], [-1.4, 7.16, 15.89], [-0.0, 5.25, 16.28], [4.22, 3.32, 16.67], [-0.0, 1.39, 17.05], [1.4, 9.53, 17.45], [2.8, 7.58, 17.82], [1.38, 5.66, 18.2], [2.8, 3.73, 18.59], [1.4, 1.79, 18.96], [-0.0, 9.92, 19.36], [-1.38, 7.99, 19.74], [-0.0, 6.07, 20.12], [4.2, 4.16, 20.52], [-0.0, 2.21, 20.89], [4.17, 0.29, 21.28], [2.8, 8.4, 21.66], [1.4, 6.46, 22.03], [2.8, 4.55, 22.43], [1.42, 2.62, 22.82], [2.8, 0.7, 23.2], [-1.4, 8.83, 23.6], [-0.0, 6.89, 23.97], [4.17, 4.96, 24.35], [-0.0, 3.03, 24.74], [4.2, 1.09, 25.11], [2.8, 9.22, 25.51], [1.42, 7.3, 25.89], [2.8, 5.37, 26.28], [1.41, 3.46, 26.65], [2.81, 1.51, 27.05], [-1.42, 9.63, 27.42], [0.0, 7.72, 27.8], [-1.39, 5.77, 28.19], [-0.04, 3.82, 28.52], [4.24, 1.89, 28.97], [-2.74, 10.04, 29.39], [1.39, 8.14, 29.74], [2.77, 6.2, 30.08], [1.45, 4.2, 30.38], [2.8, 2.21, 30.9], [1.37, 0.38, 31.32], [-1.22, 8.1, 56.82], [-0.44, 9.9, 55.72], [1.41, 1.9, 56.08], [2.41, 3.6, 54.85], [1.1, 5.51, 55.18], [2.76, 7.47, 54.81], [1.36, 9.72, 54.24], [0.24, 1.45, 54.04], [4.33, 3.31, 53.6], [-0.01, 5.29, 53.12], [-1.36, 7.17, 52.59], [0.02, 9.09, 52.36], [1.29, 0.84, 51.95], [2.82, 2.92, 51.51], [1.27, 4.99, 51.11], [2.8, 6.76, 50.73], [1.47, 8.72, 50.51], [0.01, 0.56, 49.94], [4.27, 2.45, 49.38], [0.0, 4.41, 49.16], [-1.54, 6.18, 48.78], [0.05, 8.23, 48.35], [1.27, 0.24, 47.93], [2.8, 2.01, 47.55], [1.47, 3.97, 47.34], [2.8, 5.85, 46.76], [1.48, 7.74, 46.2], [2.8, 9.7, 45.99], [4.06, 1.43, 45.6], [0.05, 3.48, 45.18], [-1.53, 5.53, 44.76], [0.01, 7.3, 44.38], [-1.33, 9.26, 44.16], [2.8, 1.1, 43.59], [1.48, 2.99, 43.03], [2.8, 4.95, 42.81], [1.26, 6.72, 42.43], [2.84, 8.77, 42.0], [4.07, 0.77, 41.58], [0.01, 2.55, 41.2], [4.27, 4.51, 40.98], [0.01, 6.39, 40.41], [-1.32, 8.28, 39.85], [2.8, 0.2, 39.64], [1.26, 1.97, 39.25], [2.84, 4.01, 38.83], [1.27, 6.06, 38.4], [2.8, 7.84, 38.03], [1.47, 9.8, 37.81], [0.0, 1.65, 37.24], [4.27, 3.55, 36.69], [-0.01, 5.51, 36.47], [-1.54, 7.29, 36.06], [0.01, 9.38, 35.67], [1.24, 1.37, 35.21], [2.82, 3.11, 34.85], [1.48, 5.08, 34.65], [2.72, 7.02, 34.1], [1.43, 8.91, 33.51], [0.04, 0.78, 33.23], [4.06, 2.54, 32.9], [0.01, 4.56, 32.55], [-1.48, 6.72, 32.09], [-0.0, 8.57, 31.63]], "relaxed_positions_A": [[2.65, 0.66, 7.89], [-1.74, 9.32, 7.18], [-0.47, 7.65, 8.29], [-1.51, 5.57, 7.82], [-0.43, 3.94, 8.99], [4.25, 1.71, 9.09], [2.87, 9.73, 9.29], [1.41, 7.81, 9.72], [3.03, 5.92, 9.94], [1.43, 4.07, 10.5], [2.71, 2.08, 10.93], [1.38, 0.13, 11.31], [0.03, 8.26, 11.65], [-1.43, 6.34, 12.03], [0.0, 4.43, 12.44], [4.2, 2.48, 12.81], [0.0, 0.57, 13.21], [1.42, 8.69, 13.59], [2.8, 6.76, 13.98], [1.4, 4.86, 14.37], [2.8, 2.91, 14.74], [1.38, 0.98, 15.13], [0.0, 9.1, 15.51], [-1.4, 7.16, 15.89], [0.0, 5.25, 16.28], [4.22, 3.32, 16.67], [0.0, 1.39, 17.05], [1.4, 9.53, 17.45], [2.8, 7.58, 17.82], [1.38, 5.66, 18.2], [2.8, 3.73, 18.59], [1.4, 1.79, 18.96], [0.0, 9.92, 19.36], [-1.38, 7.99, 19.74], [0.0, 6.07, 20.12], [4.2, 4.16, 20.52], [0.0, 2.21, 20.89], [4.17, 0.29, 21.28], [2.8, 8.4, 21.66], [1.4, 6.46, 22.03], [2.8, 4.55, 22.43], [1.42, 2.62, 22.82], [2.8, 0.7, 23.2], [-1.4, 8.83, 23.6], [0.0, 6.89, 23.97], [4.17, 4.96, 24.35], [0.0, 3.03, 24.74], [4.2, 1.09, 25.11], [2.8, 9.22, 25.51], [1.42, 7.3, 25.89], [2.8, 5.37, 26.28], [1.41, 3.46, 26.65], [2.81, 1.51, 27.05], [-1.42, 9.63, 27.42], [0.0, 7.72, 27.8], [-1.39, 5.77, 28.19], [-0.04, 3.82, 28.52], [4.24, 1.89, 28.97], [-2.74, 10.04, 29.39], [1.39, 8.14, 29.74], [2.77, 6.2, 30.08], [1.45, 4.2, 30.38], [2.8, 2.21, 30.9], [1.37, 0.38, 31.32], [-1.22, 8.1, 56.82], [-0.44, 9.9, 55.72], [1.41, 1.9, 56.08], [2.41, 3.6, 54.85], [1.1, 5.51, 55.18], [2.76, 7.47, 54.81], [1.36, 9.72, 54.24], [0.24, 1.45, 54.04], [4.33, 3.31, 53.6], [-0.01, 5.29, 53.12], [-1.36, 7.17, 52.59], [0.02, 9.09, 52.36], [1.29, 0.84, 51.95], [2.82, 2.92, 51.51], [1.27, 4.99, 51.11], [2.8, 6.76, 50.73], [1.47, 8.72, 50.51], [0.01, 0.56, 49.94], [4.27, 2.45, 49.38], [0.0, 4.41, 49.16], [-1.54, 6.18, 48.78], [0.05, 8.23, 48.35], [1.27, 0.24, 47.93], [2.8, 2.01, 47.55], [1.47, 3.97, 47.34], [2.8, 5.85, 46.76], [1.48, 7.74, 46.2], [2.8, 9.7, 45.99], [4.06, 1.43, 45.6], [0.05, 3.48, 45.18], [-1.53, 5.53, 44.76], [0.01, 7.3, 44.38], [-1.33, 9.26, 44.16], [2.8, 1.1, 43.59], [1.48, 2.99, 43.03], [2.8, 4.95, 42.81], [1.26, 6.72, 42.43], [2.84, 8.77, 42.0], [4.07, 0.77, 41.58], [0.01, 2.55, 41.2], [4.27, 4.51, 40.98], [0.01, 6.39, 40.41], [-1.32, 8.28, 39.85], [2.8, 0.2, 39.64], [1.26, 1.97, 39.25], [2.84, 4.01, 38.83], [1.27, 6.06, 38.4], [2.8, 7.84, 38.03], [1.47, 9.8, 37.81], [0.0, 1.65, 37.24], [4.27, 3.55, 36.69], [-0.01, 5.51, 36.47], [-1.54, 7.29, 36.06], [0.01, 9.38, 35.67], [1.24, 1.37, 35.21], [2.82, 3.11, 34.85], [1.48, 5.08, 34.65], [2.72, 7.02, 34.1], [1.43, 8.91, 33.51], [0.04, 0.78, 33.23], [4.06, 2.54, 32.9], [0.01, 4.56, 32.55], [-1.48, 6.72, 32.09], [-0.0, 8.57, 31.63]], "largest_force_eV_per_A": 0.075}, "run_times": ["structure search with the learned potential PET-MAD and D3 (128 atoms): 367 s on 16 vCPUs (Intel Xeon).", "r²SCAN+rVV10 potentials and edges of a bulk crystal in our DFT code, 2 runs (8 atoms): 7 to 15 s each on 16 vCPUs (AMD EPYC).", "HSE06 band edges of a bulk crystal in our DFT code, 2 runs (8 atoms): 14 to 19 s each on 16 vCPUs (AMD EPYC).", "r²SCAN+rVV10 relaxation of a slab in our DFT code, 7 runs (64 to 128 atoms): 54 to 458 s each on 16 vCPUs (AMD EPYC).", "r²SCAN+rVV10 single point of a slab in our DFT code, 7 runs (64 to 128 atoms): 54 to 241 s each on 16 vCPUs (AMD EPYC)."]}